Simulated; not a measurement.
{"film": "amorphous In–Sn–Zn oxide (In:Sn:Zn = 4:1:1)", "defect": "one H in an oxygen vacancy", "series": "Single H atoms in oxygen vacancies in amorphous In–Sn–Zn oxide (In:Sn:Zn = 4:1:1), from site to site", "method": "Plane-wave PAW DFT in our DFT code, at the one k-point (¼, ¼, ¼) and at the film's own fixed lattice. r²SCAN found the structures, with the middle of a smooth cutoff at 330 eV in the searches and then at 540 eV. HSE06, DD-PBE0 and HISS are single points at those structures, at 510 eV. DD-PBE0 has 1/ε∞ = 0.248 of exact exchange, by the film's calculated ε∞, and HISS is a double range-separated hybrid. An even number of electrons was relaxed without spin, and then tested for a lower magnetic state in r²SCAN, but in the hybrids only at saddles with a narrow gap. \"HSE06, relaxed\" is no single point, but has each structure converged again in HSE06. At each charge DFT relaxed starting structures about the site, and for a full shell that stayed there a learned potential proposed more. The lowest form at the site was taken, which needn't be the lowest in the cell. Where hops were searched, it then settled, step by step, into any lower minimum that it reaches with its electrons kept, either over less than 0.2 eV or, if that minimum is no hop away, by a way no higher than its lowest hop. Values are for the settled form unless they say otherwise. Only forms with the H on metal were searched, and a hydroxyl beside trapped electrons may lie lower, as one did by 1.1 eV in r²SCAN in a cell of amorphous SnO₂. Further electrons count as the defect's if a metal within 4.2 Å of the H has a good share of them, so their trap may be a new bond beside it. Some starts at −1 moved metals, an O or the H by 1 to 3 Å to make room for one, and how fast such a form arises is unknown. The learned potential followed up only the first round of those starts, and only where that gave a new or lower form. A hop moves an O or H by over 1.5 Å to another site, or changes what an H is bonded to. It keeps any trapped electrons at every minimum and saddle on its way, and in r²SCAN has a barrier back of at least 0.15 eV. Its barrier is r²SCAN's highest saddle over the start, with no zero-point energy or correction for images. Where it has several, those within 0.1 eV of that one were tested too, and some lower ones, as where its prefactor is large. Its rate adds the waiting time over any of them that lengthens the wait by a quarter or more in some method. An untested one may still be the slowest. A rate is along that one way, and counts no time in any minimum but the start. A hop's end may fall further. A single hop may be undone, so these aren't the activation energies of diffusion. Climbing-image nudged elastic bands (NEBs) ran towards the likeliest neighbouring minima. A saddle was sought at each hump, and any that converged was relaxed down both sides, until saddles, or NEBs with no hump, joined the two ends, or a few rounds had run. The lowest hops found are given, with each sort of end in turn. Rates are from harmonic transition-state theory with quantum modes and no thermal expansion, times Skodje and Truhlar's tunnelling factor for a parabolic barrier. A prefactor is one saddle's rate divided by exp(−barrier/kT), so it includes the zero-point energy, which the barrier leaves out. Every method's rate has r²SCAN's prefactor, in which any other mode within 15 cm⁻¹ of zero counts as 15. The modes are the whole cell's, at the lower cutoff. Structures and charges are r²SCAN's. A metal counts as bonded to O and to H within 2.65 and 2.45 Å for In, 2.6 and 2.35 Å for Sn and 2.5 and 2.25 Å for Zn. A bond to O is broken or made if it passes that by 0.15 Å on both sides. Coordinates are in Å from the O, the vacant site, the H or the middle of two H.", "film's_making": "The film is modelled by 6 cubic and periodic cells of 150 atoms, with no surface and no hydrogen of their own. They're fully oxidised (In at +3, Sn at +4, Zn at +2), so no cation dopes them, and they have no carriers. A learned potential cooled each from a melt, at 30 K/ps from 1,900 to 700 K, at no pressure. Its cations began mixed at random, and cells so small can't show whether they would separate. r²SCAN relaxed the cells to zero pressure, though a cube keeps a shear stress, mostly of 1 to 2 GPa, and aged them: it put a vacancy (neutral, and +2) or a proton at each O, or a hydride beside each metal atom, relaxed, undid that and relaxed again, and kept forms that were over 0.04 eV lower with no O–O or metal–metal bond. A wider search can still find lower ones. A sputtered or ALD film isn't made so, and its structure may differ.", "known_errors": "A random sample of defects was repeated, across some tens of amorphous oxides of In or Sn with various other cations. At the same structures, 55 r²SCAN barriers differed in VASP by 0.04 eV (root mean square; 5% of their mean). Against the RPA at the same structures, 227 barriers differed by 14% of their mean in r²SCAN, 8% in HSE06, 7% in DD-PBE0 and 18% in HISS (root mean squares). On average r²SCAN's were 7% lower, and HISS's 7% higher. The following tests are of the same methods in amorphous In–Ga–Zn oxides, and not in this film. At 34 sites r²SCAN's search was repeated with twice the effort and another seed. Of their 50 lowest barriers, 37 stayed within 0.05 eV. The rest moved by a median of 24%, and three several-fold, mostly as the defect began in another form. At the full cutoff and with opposite finite differences, 12 hops' r²SCAN prefactors moved by 0.08 of a decade (root mean square; 20%), but the harmonic approximation itself wasn't tested. Converged again in cells eight times as large, in r²SCAN at the lower cutoff, 61 barriers moved by 0.10 eV (root mean square; 12% of their mean), and most where the defect rearranges the film widely. Nine more had saddles whose filled level lay over r²SCAN's conduction edge or within 0.3 eV of it, and at least four of those ionised. Even with their electrons kept at the defect, the nine fell by 25% on average (17% in HSE06 at those structures), and two by over 75%.", "lab_check": "Nothing that this method gives for defects in this film has been checked against measurements. Against six measured amorphous oxides with Sn or Mg, HSE06's gaps were on average 31% too narrow, and HISS's and DD-PBE0's 12 and 15% off (root mean squares). What follows is of the same method in oxides of In, Ga and Zn alone. We found no measured barrier or rate that is known to be this defect's, so these values are unchecked. Models of films' anneals and transistors' drift that were built on like calculations have missed their tests against measurements.", "cell": {"atoms": "In40 Sn10 Zn10 O90", "side_Å": 12.62, "film's_density_g/cm³": 6.72}, "site": "cell 5, site 71 (InZn2), an O that was chosen at random, apart from its cell's others", "charges": [{"charge": "+1", "start": {"vacant_O_site_in_the_perfect_film": {"its_metals_(and_how_many_O_each_has)": "Zn at 1.90 Å (4 O), Zn at 1.94 Å (4 O), In at 2.04 Å (5 O)", "Bader_charge_e": -1.26, "electron's_potential_energy_over_the_mean_at_O_eV": 0.65}, "hydrogen_is": "H on metal", "hydrogen": [{"nearest_O_Å": 2.855, "its_metals": "Zn at 1.77 Å (3 O), In at 1.84 Å (3 O)", "Bader_charge_e": -0.4}]}, "search": "65 relaxations at neighbouring places, 37 NEBs and 42 saddles", "ionising": "It can give electrons to the conduction band, as it becomes a hydroxyl. In r²SCAN the lowest such way found has its top 1.43 eV over the start. That is only an upper bound, and has no rate, since the band lies well over its true edge at this k-point.", "hops": [{"hop": "from H on metal to a hydroxyl", "saddles_on_the_way": 1, "H_moves_Å": [1.92], "film's_change": {"furthest_move": "In by 0.70 Å", "move_over_0.5_Å": "1 In, 2 O and 1 Zn", "bonds_broken": "2 In–O", "bonds_made": "1 In–O and 1 Zn–O"}, "saddle": {"its_unstable_mode_moves_most": "H", "hydrogen": [{"nearest_O_Å": 1.546, "its_metals": "In at 1.83 Å (3 O)", "Bader_charge_e": -0.03}], "atoms_within_3.5_Å_of_the_moving_H_xyz": "H 0.00 0.00 0.00; O 0.67 0.88 1.08; In -0.49 0.53 -1.68; Zn 1.38 2.46 0.14; O -0.04 2.55 -1.27; Sn 1.60 -0.46 2.35; Zn -1.82 -2.45 -0.17; O 0.94 -2.39 1.65; O -3.00 0.80 0.79; O 2.46 0.83 -1.89; Zn 2.06 -2.51 0.09; O -0.28 -0.08 3.27; O 3.07 -0.98 1.01; In -2.28 -0.24 2.48", "imaginary_wavenumber_cm⁻¹": 1097}, "end": {"hydrogen_is": "a hydroxyl", "hydrogen": [{"nearest_O_Å": 0.975, "next_O_Å": 2.75, "between_those_O_Å": 2.88, "nearest_O's_metals": "Zn at 1.97 Å (4 O), Sn at 2.07 Å (6 O)", "Bader_charge_e": 0.52}], "trapped_electrons": {"of_the_highest_filled_level": "In with 3 O has 21% (and gains 0.77 e), Zn with 3 O has 15% (and gains 0.29 e)", "closest_of_those_metals": "In–Zn at 2.91 Å, against 3.49 in the perfect film"}}, "end_over_the_start_eV": {"r²SCAN": 0.01, "HSE06": -0.08, "DD-PBE0": -0.07, "HISS": 0.05, "HSE06, relaxed": -0.07}, "barrier_eV": {"r²SCAN": 1.15, "HSE06": 1.17, "DD-PBE0": 1.18, "HISS": 1.33, "HSE06, relaxed": 1.2}, "barrier's_range_across_methods": {"eV": 0.18, "percent_of_their_mean": 15}, "zero-point_change_eV": -0.04, "rates": {"100 °C": {"prefactor_THz": 78.0, "log10_of_the_rate_per_second": {"r²SCAN": -1.7, "HSE06": -1.9, "DD-PBE0": -2.0, "HISS": -4.1, "HSE06, relaxed": -2.4}, "range_in_decades": 2.4, "H's_rate_over_D's": 2.7}, "250 °C": {"prefactor_THz": 40.0, "log10_of_the_rate_per_second": {"r²SCAN": 2.5, "HSE06": 2.3, "DD-PBE0": 2.2, "HISS": 0.8, "HSE06, relaxed": 2.0}, "range_in_decades": 1.7, "H's_rate_over_D's": 1.9}, "400 °C": {"prefactor_THz": 31.0, "log10_of_the_rate_per_second": {"r²SCAN": 4.9, "HSE06": 4.7, "DD-PBE0": 4.7, "HISS": 3.6, "HSE06, relaxed": 4.5}, "range_in_decades": 1.3, "H's_rate_over_D's": 1.7}}}, {"hop": "from H on metal to a hydroxyl", "saddles_on_the_way": 2, "H_moves_Å": [1.71], "film's_change": {"furthest_move": "O by 0.90 Å", "move_over_0.5_Å": "5 O, 2 In and 1 Zn", "bonds_broken": "4 In–O and 1 Sn–O", "bonds_made": "5 In–O and 1 Zn–O"}, "saddle": {"its_unstable_mode_moves_most": "H", "hydrogen": [{"nearest_O_Å": 1.477, "its_metals": "In at 1.98 Å (3 O)", "Bader_charge_e": -0.03}], "atoms_within_3.5_Å_of_the_moving_H_xyz": "H 0.00 0.00 0.00; O 1.21 -0.75 -0.39; In -0.73 1.81 -0.30; Zn -2.00 -0.92 0.83; Zn 1.58 -1.41 1.51; O -1.29 -2.45 -0.22; In 1.99 0.60 -2.00; O 0.06 1.57 -2.43; O 2.03 2.15 -0.46; In 0.81 -2.63 -1.24; O 2.44 0.23 2.41; O -2.67 1.93 -1.08", "imaginary_wavenumber_cm⁻¹": 1215}, "end": {"hydrogen_is": "a hydroxyl", "hydrogen": [{"nearest_O_Å": 0.985, "next_O_Å": 2.62, "between_those_O_Å": 2.99, "nearest_O's_metals": "Zn at 2.16 Å (5 O), In at 2.18 Å (6 O), In at 2.35 Å (5 O)", "Bader_charge_e": 0.53}], "trapped_electrons": {"of_the_highest_filled_level": "In with 3 O has 20% (and gains 0.74 e), Zn with 3 O has 14% (and gains 0.31 e)", "closest_of_those_metals": "In–Zn at 2.91 Å, against 3.49 in the perfect film"}}, "end_over_the_start_eV": {"r²SCAN": 0.39, "HSE06": 0.3, "DD-PBE0": 0.31, "HISS": 0.47, "HSE06, relaxed": 0.33}, "barrier_eV": {"r²SCAN": 1.18, "HSE06": 1.16, "DD-PBE0": 1.17, "HISS": 1.32, "HSE06, relaxed": 1.21}, "barrier's_range_across_methods": {"eV": 0.16, "percent_of_their_mean": 13}, "zero-point_change_eV": -0.06, "rates": {"100 °C": {"prefactor_THz": 64.0, "log10_of_the_rate_per_second": {"r²SCAN": -2.2, "HSE06": -1.9, "DD-PBE0": -2.0, "HISS": -4.1, "HSE06, relaxed": -2.5}, "range_in_decades": 2.1, "H's_rate_over_D's": 3.4}, "250 °C": {"prefactor_THz": 24.0, "log10_of_the_rate_per_second": {"r²SCAN": 2.0, "HSE06": 2.2, "DD-PBE0": 2.1, "HISS": 0.6, "HSE06, relaxed": 1.7}, "range_in_decades": 1.5, "H's_rate_over_D's": 2.1}, "400 °C": {"prefactor_THz": 17.0, "log10_of_the_rate_per_second": {"r²SCAN": 4.4, "HSE06": 4.5, "DD-PBE0": 4.5, "HISS": 3.3, "HSE06, relaxed": 4.2}, "range_in_decades": 1.2, "H's_rate_over_D's": 1.7}}}, {"hop": "H moves among the metals", "saddles_on_the_way": 2, "H_moves_Å": [2.71], "film's_change": {"furthest_move": "In by 0.79 Å", "move_over_0.5_Å": "1 In, 7 O and 2 Zn", "bonds_broken": "3 In–O", "bonds_made": "2 In–O and 1 Zn–O"}, "saddle": {"its_unstable_mode_moves_most": "H", "hydrogen": [{"nearest_O_Å": 2.419, "its_metals": "In at 2.11 Å (4 O)", "Bader_charge_e": -0.44}], "atoms_within_3.5_Å_of_the_moving_H_xyz": "H 0.00 0.00 0.00; In 1.02 -1.81 -0.36; O 2.37 -0.34 0.37; In -0.15 2.39 0.58; O 0.32 2.13 -1.56; O -1.54 -1.98 0.91; In 2.27 1.12 -1.28; O -2.49 -0.18 -1.51; Zn -2.18 -0.73 2.16; Zn 2.07 -0.74 2.29; In -1.36 1.19 -2.62; O -2.22 2.39 0.06; O -0.23 -2.76 -1.78; In -2.23 -2.19 -1.24", "imaginary_wavenumber_cm⁻¹": 499}, "end": {"hydrogen_is": "H on metal", "hydrogen": [{"nearest_O_Å": 2.624, "its_metals": "In at 1.81 Å (4 O)", "Bader_charge_e": -0.42}]}, "end_over_the_start_eV": {"r²SCAN": 1.28, "HSE06": 1.3, "DD-PBE0": 1.29, "HISS": 1.38, "HSE06, relaxed": 1.34}, "barrier_eV": {"r²SCAN": 1.5, "HSE06": 1.56, "DD-PBE0": 1.56, "HISS": 1.71, "HSE06, relaxed": 1.61}, "barrier's_range_across_methods": {"eV": 0.21, "percent_of_their_mean": 13}, "zero-point_change_eV": -0.06, "rates": {"100 °C": {"prefactor_THz": 4.8, "log10_of_the_rate_per_second": {"r²SCAN": -7.5, "HSE06": -8.4, "DD-PBE0": -8.4, "HISS": -10.4, "HSE06, relaxed": -9.0}, "range_in_decades": 2.8, "H's_rate_over_D's": 2.1}, "250 °C": {"prefactor_THz": 3.0, "log10_of_the_rate_per_second": {"r²SCAN": -1.9, "HSE06": -2.5, "DD-PBE0": -2.5, "HISS": -4.0, "HSE06, relaxed": -3.0}, "range_in_decades": 2.0, "H's_rate_over_D's": 1.7}, "400 °C": {"prefactor_THz": 2.4, "log10_of_the_rate_per_second": {"r²SCAN": 1.2, "HSE06": 0.7, "DD-PBE0": 0.7, "HISS": -0.4, "HSE06, relaxed": 0.4}, "range_in_decades": 1.6, "H's_rate_over_D's": 1.6}}}]}], "note_on_the_runs": "A run of rough relaxations has up to four, with the time of all and the steps of the longest.", "run_times": ["rough r²SCAN relaxations of a search, in our DFT code, 24 runs (150 atoms): 441 to 1,695 s each on 4 vCPUs (AMD EPYC, AMD EPYC 9755, Intel Xeon).", "rough r²SCAN bands, with their saddles and descents, in our DFT code, 37 runs (150 atoms): 178 to 4,372 s each on 4 vCPUs (AMD EPYC, AMD EPYC 9755, Intel Xeon).", "r²SCAN saddle search and single point, in our DFT code, 4 runs (150 atoms): 148 to 182 s each on 8 vCPUs (AMD EPYC).", "single points in HSE06, DD-PBE0, HISS, with the search for lower states, in our DFT code, 6 runs (150 atoms): 37 to 95 s each on one H100.", "HSE06 saddle search and single point, in our DFT code, 3 runs (150 atoms): 32 to 36 s each on one H100.", "r²SCAN relaxation and single point, in our DFT code, 3 runs (150 atoms): 123 to 617 s each on 8 vCPUs (AMD EPYC, Intel Xeon).", "HSE06 relaxation and single point, in our DFT code, 3 runs (150 atoms): 21 to 27 s each on one H100.", "the whole cell's rough r²SCAN force constants, by finite differences, in our DFT code, 4 runs (150 atoms): 142 to 174 s each on one H100."]}